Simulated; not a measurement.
{"formula": "Fr3Sn2Br9", "space_group": "P-3m1", "property": "orbital make-up of the electronic states", "method": {"name": "r²SCAN+rVV10, with Löwdin's projections of the states", "program": "our DFT code", "known_error": "In our tests on 61 crystals, our DFT code and VASP agreed within 0.05 eV on a centre and 1 point on a share nine times in ten, but another choice of orbitals often changes a share by 10 to 60% of itself, and typically moves a centre by 0.1 eV, or by 0.3 for an early metal's d and 0.7 for a metal's p."}, "notes": ["Our DFT code projects the states on free atoms' orbitals, made orthogonal by Löwdin's method, and our own script averages over energy, so counts and shares are approximate.", "A shell's centre is the mean energy of the middle 80% of its filled states, over all its element's atoms, and its marks are the means around their 10% and 90% points. Its count includes its share of the bonds, so a formally empty shell has one too.", "Energies are from the Fermi level, and states are counted down to −17 eV. A shell may have gaps between its marks, so its centre is a mean and needn't be a level. Weight in a distant band can pull a mark far out, and the centre too.", "Densities of states are of both spins, and are converged to about 5%, except beside narrow peaks and in dips. Those at the Fermi level are averaged over about 0.1 eV, so beside a steep edge they take in its tail.", "The empty d shell of Fr isn't projected on, though those of Ca, Sr and Ba are. So the other atoms' figures take in part of that weight, and can read up to about a fifth higher than they would beside one of those three.", "The rest of the states lies in shells that aren't named, such as most elements' outer s, or in no orbital, as between the atoms. Most metals' empty p shells aren't projected on, so their neighbours' counts and shares take in part of that weight.", "These states are calculated without spin–orbit coupling, which would split Br 4p and Sn 5p.", "The remaining notes are on the crystal's structure and ground state.", "Nearly all the compounds of Fr from which the hull is built are copies of like elements' compounds, so a missing competing phase is likelier than usual."], "caution": "The crystal's structure or ground state is in some doubt; see the notes after the results.", "values": {"filled_shells": {"Sn 5s": {"electrons_per_atom": 1.5, "centre_eV": -6.86, "lower_mark_eV": -12.0, "upper_mark_eV": -0.7}, "Sn 5p": {"electrons_per_atom": 1.8, "centre_eV": null, "lower_mark_eV": null, "upper_mark_eV": -2.9}, "Br 4p": {"electrons_per_atom": 5.4, "centre_eV": -2.97, "lower_mark_eV": -5.0, "upper_mark_eV": -2.1}}, "states_at_the_fermi_level_per_eV_per_atom": 0.025, "mean_states_per_eV_per_atom_in_ranges_from_the_fermi_level": {"−1.5 to 0 eV": 0.091, "−0.3 to 0 eV": 0.048, "0 to 0.3 eV": 0.13, "0 to 1.5 eV": 0.095}, "shares_at_the_fermi_level_percent": {"Br 4p": 56, "Sn 5s": 33, "Sn 5p": 7, "the rest": 4}, "states_at_the_fermi_level_per_eV_per_atom_of_its_element": {"Sn 5s": 0.057, "Sn 5p": 0.012, "Br 4p": 0.021}}, "structure": {"cell": {"a": 7.801, "c": 9.588}, "sites": [["Fr", "1a", 0, 0, 0], ["Fr", "2d", "1/3", "2/3", 0.3379], ["Sn", "2d", "1/3", "2/3", 0.8172], ["Br", "3e", 0.5, 0, 0], ["Br", "6i", 0.1688, 0.8312, 0.6677]], "relaxed_in": "r²SCAN+rVV10", "starting_structure": "a guess, made by putting other elements into another crystal's structure, with its cell estimated from like compounds, by learned potentials and a fit to DFT's volumes"}, "ground_state": {"method": "r²SCAN+rVV10", "program": "our DFT code", "energy_above_hull_meV_per_atom": 10, "magnetic_order": "none"}, "notes_on_the_results": {"notes": ["Part of Sn 5p lies far down, among the s bands, which pull its lower mark down to −15.4 eV, and can pull its centre too, which comes out at −6.46 eV, so neither is given as a value.", "Within 1.5 eV of the Fermi level the density of states, per eV and atom and averaged over about 0.1 eV, is highest (0.26) at +0.30 eV. It stays above half of that from +0.18 to +0.68 eV. Within 1.5 eV of the Fermi level it is lowest (0.000) at the upper end of that range.", "The remaining notes are on the crystal's structure and ground state.", "The ground state's bands, in r²SCAN+rVV10, touch or overlap only slightly, and that functional can close a real gap."]}, "run_times": {"this_property": ["Our DFT code, r²SCAN+rVV10 single point with density of states (14 atoms, 75 k-points, 700-point k-mesh for the density of states): 38 s on 16 vCPUs (Intel Xeon)."]}}